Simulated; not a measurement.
{"capacitor": "A film of wurtzite AlN (0001), 8 cation planes thick, at the polar bulk's lattice, between W(110) electrodes, polarised upwards, with one N vacancy in the layer of cation plane 5", "model": "It's a periodic stack at 0 K, which starts as one domain with abrupt, coherent interfaces, though the search may move their outermost anions. One slab of the electrode joins the film's top to the next image's bottom, which shorts the capacitor. The cell's area is 41.6 Å², each plane has 5 of the film's cations, and the electrodes are strained onto it. Unless a change is named, the film starts stoichiometric, in whole bilayers. Polarisation is counted from the flat, layered form's, so it points to the metal-polar face.", "method": "Plane-wave PAW DFT in VASP 6.6.1 at 520 eV, with 4 irreducible k-points, Gaussian smearing of 0.15 eV and no spin. For each face the learned potential PET-MAD proposed structures, from a basin-hopping search of the registry and the outermost atoms' places, at one orientation of the electrode. Where it found several low ones, they were ranked by three DFT steps each, in a film of 6 cation planes whose middle was held as in the bulk. The whole stack's atoms and its third cell vector were then relaxed in r²SCAN+rVV10, with PET-MAD proposing the steps. Every other method is a single point on that structure. In that relaxed stack PET-MAD tried 5 anions to take. After three DFT steps its best starts had 0.00 eV and 0.02 eV (from the unrelaxed site) over the one that was relaxed in r²SCAN+rVV10, as a neutral cell. The defect repeats every 42 Å² (2.4×10¹⁴ cm⁻²), with its nearest image 5.4 Å away. A defect can trade electrons with the electrodes, and a charged one is then a sheet of charge, which can cost more than a dilute one would. The N goes to N₂ at 0 K, with no zero-point energy or correction of the molecule's binding. Where atoms took each other's sites, the defect is given where it ended. The emptied site is carried with the cation planes beside it. The bands' shifts are those of the electrostatic potential at the cations. A barrier is the distance from the Fermi level to the film's band edge, extrapolated to its outermost cations along the straight line of the electrostatic potential at its middle's atoms, whose slope is the field. In a polar (001) fluorite that line is fitted with a tail from each face, which falls to 31% a plane, so its field is the one that the middle would have without the faces' distortions. r²SCAN+rVV10's edges are those of a crystal that repeats the film's middle, on a Γ-centred mesh and without spin–orbit coupling. A layer's offset is null where it lacks a fifth or more of the bulk's anions.", "known_errors": "These energies have no measured values to be checked against. Faces of nearly the same energy can have very different barriers, and the search can miss a lower one. Between HfO₂, Hf₀.₅Zr₀.₅O₂ and ZrO₂ on one electrode, beyond the usual shift between those films, 30% of the barriers differed by over 0.25 eV (14% of their mean), and the worst by 2.5 eV, which can reverse the change on switching. So such a difference may come from the face that was found, and not from the film or electrode.", "numerical_checks": "The relaxation took 7 DFT points, and left a largest force of 0.026 eV/Å. A single point with spin ended with no moment over 0.05 µB.", "the_film's_bulk": {"lattice": "stress-free", "atoms_in_its_cell": 4, "that_cell's_r²SCAN+rVV10_edges_A": [3.101, 3.101, 4.968], "angles_deg": [90.0, 90.0, 120.0], "gaps_eV": {"r²SCAN+rVV10": 4.93, "PBEsol": 4.22, "LDA": 4.32, "RPBE": 4.34, "TASK": 6.01, "HSE06": 5.67}, "the_polar_phase's_r²SCAN+rVV10_polarisation_across_the_film_uC_per_cm2": 135.2, "its_PBEsol_optical_permittivity": 4.7}, "the_electrodes": {"crystal": "bcc W", "face": "W(110)", "r²SCAN+rVV10_bulk_a_b_c_A": [3.153, 3.153, 3.153], "principal_strains_to_fit_the_film_percent": [0.4, -1.7], "atomic_planes": 5, "atoms_in_its_first_plane": {"W": 6}}, "energy_to_make_it_eV": {"r²SCAN+rVV10": 5.98, "PBEsol": 5.35, "LDA": 5.83, "RPBE": 4.8, "the_methods_agree_in_sign": "yes", "PBEsol_on_a_finer_k-mesh": 5.34}, "without_the_defect": {"outcome": "It stays polar, with 102% of the bulk's polarisation across its middle.", "r²SCAN+rVV10_barriers_at_the_bottom_and_top_eV": {"for_electrons": [2.1, 2.96], "for_holes": [2.85, 1.99]}, "r²SCAN+rVV10_upward_field_MV_per_cm": 4.9}, "r²SCAN+rVV10_surroundings": {"the_emptied_site": {"height_above_the_bottom_cation_plane_A": 9.34, "its_nearest_atoms_before_A": "Al 1.89; Al 1.89; Al 1.89; Al 1.89", "and_after_A": "Al 1.93; Al 1.93; Al 1.93; Al 2.01"}, "electrons_that_the_electrode's_own_atoms_gain_at_the_bottom_and_top_by_Bader": [0.24, 0.12], "cation_planes_from_the_bottom": {"height_A": [0.0, 2.46, 4.93, 7.4, 9.94, 12.44, 14.95, 17.5], "cations'_offset_above_their_layer's_anions_A": [0.54, 0.54, 0.54, 0.54, null, 0.65, 0.65, 0.69], "that_offset_in_the_bulk_A": [0.59, 0.59, 0.59, 0.59, 0.59, 0.59, 0.59, 0.59], "states_at_the_Fermi_level_per_eV_and_cation": [0.011, 0.00095, 0.00014, 4.9e-05, 0.00021, 0.00048, 0.004, 0.019], "cations'_mean_Bader_charge_e": [2.39, 2.4, 2.4, 2.34, 2.11, 2.39, 2.39, 2.16], "that_offset_without_the_defect_A": [0.6, 0.6, 0.6, 0.6, 0.6, 0.6, 0.6, 0.64], "the_defect's_shift_of_the_bands_against_the_Fermi_level_eV": [-0.12, -0.63, -1.15, -1.65, -2.02, -1.32, -0.7, -0.19]}}, "r²SCAN+rVV10_structure": {"formula": "N39Al40W30", "cell_A": [[0.0, 5.371, 0.0], [-7.752, 2.685, 0.0], [4.276, -0.863, 31.583]], "only_these_atoms_are_printed": "those within 4.5 Å of the defect", "the_emptied_site_x_y_z_A": [-6.14, 3.55, 9.34], "atoms_x_y_z_A": "N -3.03 5.35 6.84; N -1.49 2.66 6.85; N -4.59 2.66 6.86; N -6.14 5.34 6.86; N -7.69 8.03 6.86; Al -6.14 3.55 7.33; Al -1.49 0.87 7.41; Al -3.03 3.56 7.41; Al -4.58 6.23 7.41; Al -7.69 6.23 7.41; N -1.48 0.87 9.31; N -3.04 3.56 9.31; N -4.59 6.24 9.31; N -7.68 6.24 9.31; Al -1.49 2.66 9.93; Al -3.03 5.34 9.93; Al -4.55 2.64 9.94; Al -6.14 5.38 9.94; Al -7.72 8.01 9.94; N -4.60 2.66 11.79; N -6.13 5.33 11.79; N -7.67 2.66 11.79; N -1.48 2.66 11.80; N -3.03 5.35 11.80; Al -1.48 0.87 12.44; Al -3.03 3.56 12.44; Al -4.58 6.24 12.44; Al -6.14 3.55 12.45; Al -7.69 6.24 12.45"}, "run_times": ["r²SCAN+rVV10 relaxation of the film's bulk crystal in VASP (4 atoms): 126 s on 32 vCPUs (AMD EPYC).", "r²SCAN+rVV10, PBEsol, LDA, RPBE, TASK band edges of the film's bulk crystal in VASP (4 atoms): 22 s on 32 vCPUs (AMD EPYC).", "HSE06 band edges of the film's bulk crystal in VASP (4 atoms): 49 s on 32 vCPUs (AMD EPYC).", "r²SCAN+rVV10 Berry phases and PBEsol optical permittivity of the film's bulk crystal in VASP (4 atoms): 206 s on 32 vCPUs (Intel Xeon).", "r²SCAN+rVV10 relaxation of an electrode's bulk crystal in VASP (2 atoms): 181 s on 16 vCPUs (AMD EPYC).", "r²SCAN+rVV10 relaxation and single points of a molecule in VASP (2 atoms): 178 s on 16 vCPUs (AMD EPYC).", "search for an interface's structure with the learned potential PET-MAD, 2 runs (70 atoms): 267 to 403 s each on 32 vCPUs (AMD EPYC).", "first relaxation of a capacitor with the learned potential PET-MAD, 3 runs (90 to 110 atoms): 15 to 25 s each on 8 vCPUs (AMD EPYC, Intel Xeon).", "r²SCAN+rVV10 relaxation of a capacitor in VASP, with steps from PET-MAD, 6 runs (90 to 110 atoms): 785 to 2,093 s each on 32 vCPUs (AMD EPYC, Intel Xeon).", "search for a defect's site with the learned potential PET-MAD (110 atoms): 73 s on 32 vCPUs (AMD EPYC).", "r²SCAN+rVV10 single point of a capacitor in VASP, with Bader charges by critic2, 2 runs (109 to 110 atoms): 388 to 458 s each on 32 vCPUs (AMD EPYC, Intel Xeon).", "PBEsol, LDA, RPBE single points of a capacitor in VASP, 2 runs (109 to 110 atoms): 363 to 383 s each on 32 vCPUs (AMD EPYC).", "PBEsol single point of a capacitor in VASP, 2 runs (109 to 110 atoms): 301 to 376 s each on 32 vCPUs (AMD EPYC, Intel Xeon).", "r²SCAN+rVV10 single point of a capacitor with spin in VASP, 2 runs (109 to 110 atoms): 674 to 862 s each on 32 vCPUs (AMD EPYC, Intel Xeon).", "TASK single point of a capacitor in VASP (110 atoms): 414 s on 32 vCPUs (AMD EPYC).", "r²SCAN+rVV10 band edges and Berry phase of a crystal that repeats the film's middle in VASP (4 atoms): 57 s on 32 vCPUs (AMD EPYC)."]}